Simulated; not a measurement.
{"formula": "Ti5FeSb3", "space_group": "P6_3/mcm", "property": "Bader charges", "method": {"name": "r²SCAN, with Bader's analysis of the density", "program": "our DFT code", "known_error": "In our tests on over 100 crystals, our DFT code's and VASP's mean charges of an element differed by 0.01 e in the median, and by about 0.3 e at most, in perchlorates, where our DFT code's match a calculation with all the electrons."}, "notes": ["Sites are numbered by element in the order of the structure's list, and are given only where an element's atoms differ by 0.05 e or more.", "A Bader charge is not an oxidation state: in a salt it's usually smaller, and in an alloy it also counts how the atoms share the space.", "Our own script averages the atoms' charges, and gives any maximum of the density on a bond between two like atoms of a non-metal or metalloid to those atoms.", "Electrons between the atoms, as in an electride, count as an atom's unless the density has a maximum there.", "The values leave out spin–orbit coupling.", "The remaining notes are on the crystal's structure and ground state.", "r²SCAN can give a metal moments that are too large, or that the real one lacks, and can choose the wrong order."], "structure": {"cell": {"a": 8.171, "c": 5.467}, "sites": [["Ti", "4d", "1/3", "2/3", 0], ["Ti", "6g", 0.2669, 0, 0.25], ["Fe", "2b", 0, 0, 0], ["Sb", "6g", 0.6176, 0, 0.25]], "relaxed_in": "r²SCAN", "starting_structure": "a guess, made by putting other elements into another crystal's structure, and relaxing or resizing it with learned potentials"}, "values": {"mean_charges_e": {"Ti": 1.07, "Fe": -0.83, "Sb": -1.51}, "charges_of_unlike_sites_e": {"Ti1": 0.95, "Ti2": 1.15}, "mean_basin_volumes_Å3": {"Ti": 11.8, "Fe": 16.8, "Sb": 27.4}}, "ground_state": {"method": "r²SCAN", "program": "our DFT code", "energy_above_hull_meV_per_atom": 0, "magnetic_order": "ferromagnetic"}, "run_times": {"this_property": ["Our DFT code, r²SCAN single point with Bader charges (18 atoms, 360 k-points, spin-polarised): 55 s on 16 vCPUs (AMD EPYC)."]}}